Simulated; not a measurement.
{"series": "Diffusion of Zr along the Σ9 (114)[1-10] symmetric tilt boundary of metals", "what_changes": "the host", "about": "These values are gathered from the members' own records, and the series may have further members that aren't given here. A pair of members is compared in the methods that have both. The methods disagree on it if two put it in opposite orders, each by more than any stated margin, and it's otherwise too close to tell if one is within that margin. Signs are counted likewise. A percentage is null where the mean size is within the margin. Agreement between methods doesn't show that they're right.", "quantities": [{"quantity": "activation energy in the easiest direction, in eV", "methods_and_checks": ["r²SCAN forms and saddles in the DFT code, from a learned potential's search, with the other methods as single points on those structures, scaled to their own lattices. They're at 0 K, with one defect in a small periodic cell. Each activation energy counts from the lowest state in its own cell, so a boundary that binds the mover can have a higher one than the crystal and still carry more. H, B, C, N and O were made to travel only as interstitials. This sort missed its lab check, of activation energies in metals. Differences between guests in one metal were off by 0.41 eV, or 148% of their measured size. Differences between metals' self-diffusion were off by 0.50 eV, or 54% of their measured size. Most guests' measurements are of the triple product, which includes segregation, and were compared with the route's top over the guest in the perfect crystal. The median of three of our higher-energy boundaries stood for a polycrystal. Each was taken in its easiest direction, though a real polycrystal needs the harder ones too."], "members": [{"member": "Cu (fcc)", "note": "For Zr as an interstitial, or on a site beside an interstitial Cu atom, at the boundary: the host can rebuild around it into a structure that is 0.35 eV lower in r²SCAN, at the relaxations' settings. That was set aside, so its forms here are only metastable, and a route through rebuilt ones might have a lower top.", "r²SCAN": 1.23, "PBEsol": 1.37, "RPBE": 1.07}, {"member": "Mo (bcc)", "note": "For Zr as an interstitial, or on a site beside an interstitial Mo atom, at the boundary: in this narrow cell it can travel through its periodic image, by a closed row of displaced atoms or by leaving a part of itself behind, which is no lone defect's route. Such forms, and the hops whose proposed paths do so, were set aside. ", "r²SCAN": 3.96, "PBEsol": 3.99, "RPBE": 3.67}], "agreement": {"margin": 0.05, "all methods": {"on_each_member's_sign": {"agree": 2, "disagree": 0}, "on_each_pair's_order": {"agree": 1, "disagree": 0}}, "PBEsol against r²SCAN": {"on_each_member's_sign": {"agree": 2, "disagree": 0}, "on_each_pair's_order": {"agree": 1, "disagree": 0}, "mean_difference": 0.085, "mean_absolute_difference_as_percent_of_the_mean_size": 3.3, "mean_absolute_difference_in_changes_between_members_as_percent_of_their_mean_size": 4.0}, "RPBE against r²SCAN": {"on_each_member's_sign": {"agree": 2, "disagree": 0}, "on_each_pair's_order": {"agree": 1, "disagree": 0}, "mean_difference": -0.225, "mean_absolute_difference_as_percent_of_the_mean_size": 8.7, "mean_absolute_difference_in_changes_between_members_as_percent_of_their_mean_size": 4.8}}}, {"quantity": "segregation energy of the lowest state, in eV (negative where it's bound)", "methods_and_checks": ["r²SCAN forms and saddles in the DFT code, from a learned potential's search, with the other methods as single points on those structures, scaled to their own lattices. They're at 0 K, with one defect in a small periodic cell. Each activation energy counts from the lowest state in its own cell, so a boundary that binds the mover can have a higher one than the crystal and still carry more. H, B, C, N and O were made to travel only as interstitials. This sort missed its lab check, of activation energies in metals. Differences between guests in one metal were off by 0.41 eV, or 148% of their measured size. Differences between metals' self-diffusion were off by 0.50 eV, or 54% of their measured size. Most guests' measurements are of the triple product, which includes segregation, and were compared with the route's top over the guest in the perfect crystal. The median of three of our higher-energy boundaries stood for a polycrystal. Each was taken in its easiest direction, though a real polycrystal needs the harder ones too."], "members": [{"member": "Cu (fcc)", "note": "For Zr as an interstitial, or on a site beside an interstitial Cu atom, at the boundary: the host can rebuild around it into a structure that is 0.35 eV lower in r²SCAN, at the relaxations' settings. That was set aside, so its forms here are only metastable, and a route through rebuilt ones might have a lower top.", "r²SCAN": -0.95, "PBEsol": -0.94, "RPBE": -0.77}, {"member": "Mo (bcc)", "note": "For Zr as an interstitial, or on a site beside an interstitial Mo atom, at the boundary: in this narrow cell it can travel through its periodic image, by a closed row of displaced atoms or by leaving a part of itself behind, which is no lone defect's route. Such forms, and the hops whose proposed paths do so, were set aside. ", "r²SCAN": -1.52, "PBEsol": -1.42, "RPBE": -1.4}], "agreement": {"margin": 0.05, "all methods": {"on_each_member's_sign": {"agree": 2, "disagree": 0}, "on_each_pair's_order": {"agree": 1, "disagree": 0}}, "PBEsol against r²SCAN": {"on_each_member's_sign": {"agree": 2, "disagree": 0}, "on_each_pair's_order": {"agree": 1, "disagree": 0}, "mean_difference": 0.055, "mean_absolute_difference_as_percent_of_the_mean_size": 4.5, "mean_absolute_difference_in_changes_between_members_as_percent_of_their_mean_size": 15.8}, "RPBE against r²SCAN": {"on_each_member's_sign": {"agree": 2, "disagree": 0}, "on_each_pair's_order": {"agree": 1, "disagree": 0}, "mean_difference": 0.15, "mean_absolute_difference_as_percent_of_the_mean_size": 12.1, "mean_absolute_difference_in_changes_between_members_as_percent_of_their_mean_size": 10.5}}}, {"quantity": "activation energy in the easiest direction less the perfect crystal's, in eV", "methods_and_checks": ["r²SCAN forms and saddles in the DFT code, from a learned potential's search, with the other methods as single points on those structures, scaled to their own lattices. They're at 0 K, with one defect in a small periodic cell. Each activation energy counts from the lowest state in its own cell, so a boundary that binds the mover can have a higher one than the crystal and still carry more. H, B, C, N and O were made to travel only as interstitials. This sort missed its lab check, of activation energies in metals. Differences between guests in one metal were off by 0.41 eV, or 148% of their measured size. Differences between metals' self-diffusion were off by 0.50 eV, or 54% of their measured size. Most guests' measurements are of the triple product, which includes segregation, and were compared with the route's top over the guest in the perfect crystal. The median of three of our higher-energy boundaries stood for a polycrystal. Each was taken in its easiest direction, though a real polycrystal needs the harder ones too."], "members": [{"member": "Cu (fcc)", "note": "For Zr as an interstitial, or on a site beside an interstitial Cu atom, at the boundary: the host can rebuild around it into a structure that is 0.35 eV lower in r²SCAN, at the relaxations' settings. That was set aside, so its forms here are only metastable, and a route through rebuilt ones might have a lower top.", "r²SCAN": -0.32, "PBEsol": -0.31, "RPBE": -0.31}, {"member": "Mo (bcc)", "note": "For Zr as an interstitial, or on a site beside an interstitial Mo atom, at the boundary: in this narrow cell it can travel through its periodic image, by a closed row of displaced atoms or by leaving a part of itself behind, which is no lone defect's route. Such forms, and the hops whose proposed paths do so, were set aside. ", "r²SCAN": -0.38, "PBEsol": -0.18, "RPBE": -0.22}], "agreement": {"margin": 0.05, "all methods": {"on_each_member's_sign": {"agree": 2, "disagree": 0}, "on_each_pair's_order": {"agree": 0, "disagree": 1}}, "PBEsol against r²SCAN": {"on_each_member's_sign": {"agree": 2, "disagree": 0}, "on_each_pair's_order": {"agree": 0, "disagree": 1}, "mean_difference": 0.105, "mean_absolute_difference_as_percent_of_the_mean_size": 30.0, "mean_absolute_difference_in_changes_between_members_as_percent_of_their_mean_size": 316.7}, "RPBE against r²SCAN": {"on_each_member's_sign": {"agree": 2, "disagree": 0}, "on_each_pair's_order": {"agree": 0, "disagree": 1}, "mean_difference": 0.085, "mean_absolute_difference_as_percent_of_the_mean_size": 24.3, "mean_absolute_difference_in_changes_between_members_as_percent_of_their_mean_size": 250.0}}}, {"quantity": "activation energy of that mover's dilute flux in the easiest direction less the perfect crystal's, in eV (with the segregation energy counted)", "methods_and_checks": ["r²SCAN forms and saddles in the DFT code, from a learned potential's search, with the other methods as single points on those structures, scaled to their own lattices. They're at 0 K, with one defect in a small periodic cell. Each activation energy counts from the lowest state in its own cell, so a boundary that binds the mover can have a higher one than the crystal and still carry more. H, B, C, N and O were made to travel only as interstitials. This sort missed its lab check, of activation energies in metals. Differences between guests in one metal were off by 0.41 eV, or 148% of their measured size. Differences between metals' self-diffusion were off by 0.50 eV, or 54% of their measured size. Most guests' measurements are of the triple product, which includes segregation, and were compared with the route's top over the guest in the perfect crystal. The median of three of our higher-energy boundaries stood for a polycrystal. Each was taken in its easiest direction, though a real polycrystal needs the harder ones too."], "members": [{"member": "Cu (fcc)", "note": "For Zr as an interstitial, or on a site beside an interstitial Cu atom, at the boundary: the host can rebuild around it into a structure that is 0.35 eV lower in r²SCAN, at the relaxations' settings. That was set aside, so its forms here are only metastable, and a route through rebuilt ones might have a lower top.", "r²SCAN": -1.27, "PBEsol": -1.24, "RPBE": -1.08}, {"member": "Mo (bcc)", "note": "For Zr as an interstitial, or on a site beside an interstitial Mo atom, at the boundary: in this narrow cell it can travel through its periodic image, by a closed row of displaced atoms or by leaving a part of itself behind, which is no lone defect's route. Such forms, and the hops whose proposed paths do so, were set aside. ", "r²SCAN": -1.89, "PBEsol": -1.6, "RPBE": -1.62}], "agreement": {"margin": 0.05, "all methods": {"on_each_member's_sign": {"agree": 2, "disagree": 0}, "on_each_pair's_order": {"agree": 1, "disagree": 0}}, "PBEsol against r²SCAN": {"on_each_member's_sign": {"agree": 2, "disagree": 0}, "on_each_pair's_order": {"agree": 1, "disagree": 0}, "mean_difference": 0.16, "mean_absolute_difference_as_percent_of_the_mean_size": 10.1, "mean_absolute_difference_in_changes_between_members_as_percent_of_their_mean_size": 41.9}, "RPBE against r²SCAN": {"on_each_member's_sign": {"agree": 2, "disagree": 0}, "on_each_pair's_order": {"agree": 1, "disagree": 0}, "mean_difference": 0.23, "mean_absolute_difference_as_percent_of_the_mean_size": 14.6, "mean_absolute_difference_in_changes_between_members_as_percent_of_their_mean_size": 12.9}}}]}